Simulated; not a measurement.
{"material": "Pnma P₂O₅(100) on F-43m InAs(110)", "family": "junctions of semiconductors and insulators", "design": {"substrate": "InAs", "film": "P2O5", "fit": 1}, "method": "One abrupt interface between two stoichiometric slabs in vacuum, at 0 K, with the film strained to the substrate. Indices are on the axes of each space group's standard setting. Each crystal was relaxed beforehand in r²SCAN+rVV10 in VASP. The learned potential PET-MAD ranked its faces and endings, and with D3 chose the arrangement, and but for magnetic metals and some other magnets set the film's thinning and inner displacements and each slab's far face, which DFT holds as they are. r²SCAN+rVV10 in our DFT code (PAW, 480 eV, dipole correction) relaxed up to 6 Å on each side of the interface, and the same atoms of each slab alone, for up to three pairs of endings. The values are those of the pair with the highest work of separation less the cost of its two cuts, which is the potential's less what the bare slabs gain in DFT. Band edges are those of the unstrained bulk crystals in HSE06, plus any spin–orbit shift from r²SCAN in VASP, lined up by the atoms' potentials in each slab's middle, and followed to the interface along any field there.", "check_against_measurements": {"summary": "The valence offsets were compared with published measurements on 103 pairs, whatever face was measured, and the conduction offsets on 40, many of them derived from measured gaps. They were 0.91 and 0.93 eV off (root mean square). Half of the valence offsets were within 0.38 eV, but 19 missed by over 1 eV, and the worst by 3.9 eV. Sorted afterwards, those with a face that is said to be made neutral by a partly filled plane, or with a warning of a field, did no better than predicting no change, and those with a gap of over 6 eV were about 1.2 eV off. The work and the dipole are unchecked. About a fifth of the library was added after this comparison: most of its magnets, ordered alloys and semimetals, every crystal of over 24 atoms, and those with Pr, Nd or a noble gas.", "properties": {"valence offset": {"bar": "missed, with a mean error in a change of 0.92 eV, against a bar of 0.35 and 1.76 for predicting no change", "least_change_taken_as_resolved": "0.95 eV"}, "conduction offset": {"bar": "missed, with a mean error in a change of 0.70 eV, against a bar of 0.35 and 1.42 for predicting no change", "least_change_taken_as_resolved": "0.95 eV"}}}, "known_limit": "Our DFT code often warns that a k-mesh, which is shifted off Γ, lacks the crystal's symmetry. For 107 bulk crystals with that warning, the HSE06 gaps were within 0.1 eV of VASP's. Its effect on the slabs is untested.", "warnings": ["Only those faces of P₂O₅ that have small cells were tried, so it may have one of lower energy.", "Nothing tests how far the two crystals would react in time, or whether this interface could be grown. Other faces, endings or oxygen contents can give very different values."], "caution": "Some of these results are doubtful; see the notes after them.", "substrate": {"formula": "InAs", "space_group": "F-43m", "lattice_lengths_A": [6.088, 6.088, 6.088], "face": "(110)", "cells_in_the_ending": 1, "outer_planes_before_relaxing": "InAs, InAs at 2.2 Å", "on_the_relaxed_bare_face": "each element's outermost atom lies at a depth of 0.0 Å for As and 0.7 Å for In", "hse06_gap_eV": 0.29, "r2scan_rvv10_gap_without_spin_orbit_coupling_eV": 0.12, "spin_orbit_coupling_included": true, "bare_ionisation_energy_eV": 5.13, "bare_electron_affinity_eV": 4.84}, "film": {"formula": "P2O5", "space_group": "Pnma", "lattice_lengths_A": [9.046, 4.888, 7.095], "face": "(100)", "cells_in_the_ending": 1, "outer_planes_before_relaxing": "O, P at 1.4 Å, O₃ at 1.7 Å, PO at 2.6 Å", "on_the_relaxed_bare_face": "each element's outermost atom lies at a depth of 0.0 Å for O and 1.3 Å for P", "note": "The lattice lengths are the unstrained crystal's, and the bare levels the strained film's.", "hse06_gap_eV": 7.61, "r2scan_rvv10_gap_without_spin_orbit_coupling_eV": 6.35, "spin_orbit_coupling_included": false, "bare_ionisation_energy_eV": 10.84, "bare_electron_affinity_eV": 3.23}, "fit": "3 cells of P₂O₅(100) on 4 of InAs(110), with [011] along [1-10], in 104.8 Å² and 256 atoms; the film is strained by +1.7% and −0.9% in the plane and −0.3% along its normal", "values": {"valence_offset_eV": -5.85, "conduction_offset_eV": 1.47, "work_of_separation_J_per_m2": 0.11, "shortest_distance_across_A": 2.77, "interface_dipole_eV": -0.14, "alignment": "straddling (type I), with the lower conduction edge in InAs and the higher valence edge in InAs"}, "standard_errors": {}, "definitions": {"valence_offset_eV": "The film's valence edge less the substrate's.", "conduction_offset_eV": "The film's conduction edge less the substrate's.", "work_of_separation_J_per_m2": "The energy to part the interface into two relaxed slabs, with the film still strained.", "shortest_distance_across_A": "The shortest distance between an atom of the substrate and one of the film.", "interface_dipole_eV": "How far joining raises the film's levels against the substrate's, from where a common vacuum level puts them."}, "search": ["the learned potential PET-MAD, with D3's dispersion, relaxed 32 placings, and has a work of separation of 0.27 J/m² for this one", "InAs ends, before relaxing and in one cell of its face, in InAs, InAs at 2.2 Å", "P₂O₅ ends, before relaxing and in one cell of its face, in O, P at 1.4 Å, O₃ at 1.7 Å, PO at 2.6 Å"], "other_endings": [], "bonding": "shortest distance across 2.77 Å (O–In, the film's atom first); contacts within 1.17 times their covalent radii and 0.7 Å of both atoms' shortest: none", "structure": {"cell_A": [[8.609, 0.0, 0.0], [0.0, 12.175, 0.0], [0.0, 0.0, 56.0]], "symbols": "In As In As In As In As In As In As In As In As In As In As In As In As In As In As In As In As In As In As In As In As In As In As In As In As In As In As In As In As In As In As In As In As In As In As In As In As In As In As In As In As In As In As In As In As O P O O O O P P O O O O P O O P O O O O P P O O O O P O O P O O O O P P O O O O P O O P O O O O P P O O O O P O O P O O O O P P O O O O P O O P O O O O P P O O O O P O O P O O O O P P O O O O P O O P O O O O P P O O O O P O O P O O O O P P O O O O P O O P O O O O P P O O O O P O O P O O O O P P O O O O P O O P O O O O P P O O O O P O", "substrate_atoms": 88, "positions_from_the_learned_potential_A": [[0.0, 0.43, 7.32], [2.16, 1.72, 6.59], [2.16, 3.03, 8.9], [0.01, 4.55, 9.02], [0.0, 0.02, 11.17], [2.16, 1.55, 11.11], [2.15, 3.04, 13.29], [0.0, 4.57, 13.29], [4.3, 6.09, 15.44], [2.15, 1.52, 15.44], [2.15, 3.04, 17.59], [4.3, 4.57, 17.59], [0.0, 0.0, 19.75], [2.15, 1.52, 19.75], [2.15, 3.04, 21.9], [0.0, 4.57, 21.9], [0.01, 0.05, 24.0], [2.15, 1.59, 24.08], [2.09, 3.04, 26.35], [8.57, 4.61, 26.31], [8.6, 0.29, 27.8], [2.02, 1.7, 28.6], [0.0, 6.52, 7.32], [2.16, 7.81, 6.59], [2.16, 9.12, 8.9], [0.01, 10.64, 9.02], [0.0, 6.11, 11.17], [2.16, 7.64, 11.11], [2.15, 9.13, 13.29], [0.0, 10.65, 13.29], [4.3, 12.18, 15.44], [2.15, 7.61, 15.44], [2.15, 9.13, 17.59], [4.3, 10.65, 17.59], [0.0, 6.09, 19.75], [2.15, 7.61, 19.75], [2.15, 9.13, 21.9], [0.0, 10.65, 21.9], [8.57, 6.05, 24.09], [2.14, 7.56, 23.99], [2.22, 9.08, 26.14], [0.03, 10.55, 26.05], [0.06, 6.68, 28.01], [2.31, 7.92, 28.47], [4.31, 0.43, 7.32], [6.46, 1.72, 6.59], [6.47, 3.03, 8.9], [4.31, 4.55, 9.02], [4.31, 0.02, 11.17], [6.46, 1.55, 11.11], [6.46, 3.04, 13.29], [4.3, 4.57, 13.29], [8.61, 6.09, 15.44], [6.46, 1.52, 15.44], [6.46, 3.04, 17.59], [8.61, 4.57, 17.59], [4.3, 0.0, 19.75], [6.46, 1.52, 19.75], [6.46, 3.04, 21.9], [4.3, 4.57, 21.9], [4.32, 0.06, 24.03], [6.48, 1.59, 24.09], [6.46, 2.99, 26.39], [4.3, 4.5, 26.19], [4.11, 0.24, 28.1], [6.4, 1.46, 28.54], [4.31, 6.52, 7.32], [6.46, 7.81, 6.59], [6.47, 9.12, 8.9], [4.31, 10.64, 9.02], [4.31, 6.11, 11.17], [6.46, 7.64, 11.11], [6.46, 9.13, 13.29], [4.3, 10.65, 13.29], [8.61, 12.18, 15.44], [6.46, 7.61, 15.44], [6.46, 9.13, 17.59], [8.61, 10.65, 17.59], [4.3, 6.09, 19.75], [6.46, 7.61, 19.75], [6.46, 9.13, 21.9], [4.3, 10.65, 21.9], [4.31, 6.06, 24.04], [6.44, 7.62, 24.06], [6.43, 9.13, 26.26], [4.3, 10.67, 26.14], [4.4, 6.52, 27.83], [6.45, 7.93, 28.59], [1.17, 10.04, 49.41], [0.65, 10.41, 48.13], [0.58, 11.97, 47.86], [7.76, 9.95, 47.86], [6.27, 0.34, 47.7], [1.4, 9.87, 46.83], [7.0, 8.96, 46.88], [5.54, 0.86, 46.57], [5.74, 9.85, 46.52], [7.78, 8.4, 45.8], [3.46, 9.95, 45.6], [4.89, 11.96, 45.59], [4.94, 10.42, 45.3], [7.82, 11.43, 44.95], [5.38, 10.1, 43.95], [8.24, 11.12, 43.59], [1.09, 11.58, 43.25], [8.28, 9.58, 43.29], [5.37, 1.02, 43.12], [7.4, 11.72, 42.4], [7.59, 8.55, 42.31], [6.15, 0.43, 42.06], [3.1, 11.72, 41.96], [6.81, 9.13, 41.24], [3.96, 9.58, 41.08], [5.4, 11.58, 41.11], [3.93, 11.12, 40.78], [1.08, 10.12, 40.43], [3.52, 11.44, 39.42], [0.67, 10.43, 39.08], [0.63, 11.97, 38.77], [7.81, 9.97, 38.74], [6.39, 0.24, 38.6], [1.5, 9.84, 37.9], [7.06, 8.95, 37.8], [5.62, 0.83, 37.54], [5.8, 9.84, 37.44], [7.83, 8.36, 36.74], [3.5, 9.98, 36.6], [4.93, 11.98, 36.57], [4.97, 10.43, 36.26], [7.84, 11.52, 35.87], [5.37, 10.14, 34.89], [8.28, 11.18, 34.54], [1.16, 11.59, 34.18], [8.28, 9.63, 34.27], [5.39, 0.97, 34.0], [7.49, 11.77, 33.28], [7.63, 8.54, 33.33], [6.23, 0.45, 32.94], [3.18, 11.69, 32.84], [6.96, 9.01, 32.15], [4.03, 9.55, 31.91], [5.5, 11.61, 31.94], [4.03, 11.11, 31.65], [3.63, 11.42, 30.28], [4.04, 1.92, 49.41], [3.52, 2.29, 48.13], [3.45, 3.86, 47.86], [2.02, 1.83, 47.86], [0.53, 4.4, 47.7], [4.27, 1.76, 46.83], [1.26, 0.84, 46.88], [8.41, 4.92, 46.57], [8.61, 1.73, 46.52], [2.04, 0.28, 45.8], [6.33, 1.84, 45.6], [7.76, 3.85, 45.59], [7.81, 2.3, 45.3], [2.09, 3.31, 44.95], [8.25, 1.99, 43.95], [2.5, 3.01, 43.59], [3.96, 3.46, 43.25], [2.54, 1.46, 43.29], [8.24, 5.08, 43.12], [1.66, 3.6, 42.4], [1.85, 0.43, 42.31], [0.41, 4.49, 42.06], [5.97, 3.6, 41.96], [1.07, 1.01, 41.24], [6.83, 1.46, 41.08], [8.27, 3.46, 41.11], [6.8, 3.01, 40.78], [3.95, 2.0, 40.43], [6.39, 3.32, 39.42], [3.54, 2.31, 39.08], [3.5, 3.86, 38.77], [2.07, 1.86, 38.74], [0.65, 4.3, 38.6], [4.36, 1.72, 37.9], [1.32, 0.83, 37.8], [8.49, 4.89, 37.54], [0.06, 1.72, 37.44], [2.09, 0.24, 36.74], [6.37, 1.86, 36.6], [7.8, 3.86, 36.57], [7.84, 2.32, 36.27], [2.12, 3.22, 35.99], [8.25, 2.03, 34.89], [2.56, 2.95, 34.64], [4.01, 3.46, 34.33], [2.63, 1.41, 34.24], [8.27, 5.03, 34.13], [1.72, 3.53, 33.44], [1.93, 0.42, 33.24], [0.49, 4.44, 33.12], [6.08, 3.57, 33.14], [1.2, 0.97, 32.11], [6.82, 1.53, 31.93], [8.35, 3.48, 32.09], [6.83, 3.13, 31.82], [6.33, 3.69, 30.59], [6.91, 5.98, 49.41], [6.38, 6.35, 48.13], [6.32, 7.92, 47.86], [4.89, 5.89, 47.86], [3.4, 8.46, 47.7], [7.14, 5.82, 46.83], [4.13, 4.9, 46.88], [2.67, 8.97, 46.57], [2.87, 5.79, 46.52], [4.91, 4.34, 45.8], [0.59, 5.89, 45.6], [2.02, 7.9, 45.59], [2.07, 6.36, 45.3], [4.96, 7.37, 44.95], [2.51, 6.05, 43.95], [5.37, 7.06, 43.59], [6.83, 7.52, 43.25], [5.41, 5.52, 43.29], [2.5, 9.14, 43.12], [4.53, 7.66, 42.4], [4.72, 4.49, 42.31], [3.28, 8.55, 42.06], [0.23, 7.66, 41.96], [3.94, 5.07, 41.24], [1.09, 5.52, 41.08], [2.53, 7.52, 41.11], [1.06, 7.06, 40.78], [6.82, 6.06, 40.43], [0.65, 7.38, 39.42], [6.4, 6.37, 39.08], [6.37, 7.92, 38.77], [4.94, 5.92, 38.74], [3.52, 8.36, 38.6], [7.23, 5.78, 37.9], [4.19, 4.89, 37.8], [2.75, 8.95, 37.54], [2.93, 5.78, 37.44], [4.96, 4.3, 36.74], [0.63, 5.92, 36.6], [2.06, 7.92, 36.57], [2.1, 6.37, 36.27], [4.86, 7.45, 35.9], [2.5, 6.06, 34.9], [5.33, 7.11, 34.58], [6.81, 7.58, 34.28], [5.4, 5.56, 34.31], [2.54, 9.16, 33.98], [4.54, 7.63, 33.3], [4.78, 4.45, 33.37], [3.32, 8.54, 32.94], [0.31, 7.62, 33.14], [4.07, 4.92, 32.2], [1.24, 5.49, 32.18], [2.49, 7.61, 31.93], [1.02, 7.01, 31.87], [0.31, 7.21, 30.62]], "relaxed_positions_A": [[0.0, 0.43, 7.32], [2.16, 1.72, 6.59], [2.16, 3.03, 8.9], [0.01, 4.55, 9.02], [0.0, 0.02, 11.17], [2.16, 1.55, 11.11], [2.15, 3.04, 13.29], [0.0, 4.57, 13.29], [4.3, 6.09, 15.44], [2.15, 1.52, 15.44], [2.15, 3.04, 17.59], [4.3, 4.57, 17.59], [0.0, 0.0, 19.75], [2.15, 1.52, 19.75], [2.15, 3.04, 21.9], [0.0, 4.57, 21.9], [0.01, 0.03, 24.01], [2.15, 1.57, 24.08], [2.11, 3.05, 26.3], [8.58, 4.59, 26.24], [8.63, 0.34, 27.82], [2.08, 1.73, 28.59], [0.0, 6.52, 7.32], [2.16, 7.81, 6.59], [2.16, 9.12, 8.9], [0.01, 10.64, 9.02], [0.0, 6.11, 11.17], [2.16, 7.64, 11.11], [2.15, 9.13, 13.29], [0.0, 10.65, 13.29], [4.3, 12.18, 15.44], [2.15, 7.61, 15.44], [2.15, 9.13, 17.59], [4.3, 10.65, 17.59], [0.0, 6.09, 19.75], [2.15, 7.61, 19.75], [2.15, 9.13, 21.9], [0.0, 10.65, 21.9], [8.58, 6.07, 24.04], [2.15, 7.57, 24.02], [2.22, 9.09, 26.16], [0.04, 10.58, 26.1], [0.05, 6.63, 27.9], [2.28, 7.87, 28.48], [4.31, 0.43, 7.32], [6.46, 1.72, 6.59], [6.47, 3.03, 8.9], [4.31, 4.55, 9.02], [4.31, 0.02, 11.17], [6.46, 1.55, 11.11], [6.46, 3.04, 13.29], [4.3, 4.57, 13.29], [8.61, 6.09, 15.44], [6.46, 1.52, 15.44], [6.46, 3.04, 17.59], [8.61, 4.57, 17.59], [4.3, 0.0, 19.75], [6.46, 1.52, 19.75], [6.46, 3.04, 21.9], [4.3, 4.57, 21.9], [4.32, 0.06, 24.0], [6.48, 1.57, 24.08], [6.47, 2.99, 26.35], [4.32, 4.51, 26.18], [4.19, 0.35, 27.93], [6.44, 1.52, 28.55], [4.31, 6.52, 7.32], [6.46, 7.81, 6.59], [6.47, 9.12, 8.9], [4.31, 10.64, 9.02], [4.31, 6.11, 11.17], [6.46, 7.64, 11.11], [6.46, 9.13, 13.29], [4.3, 10.65, 13.29], [8.61, 12.18, 15.44], [6.46, 7.61, 15.44], [6.46, 9.13, 17.59], [8.61, 10.65, 17.59], [4.3, 6.09, 19.75], [6.46, 7.61, 19.75], [6.46, 9.13, 21.9], [4.3, 10.65, 21.9], [4.32, 6.08, 24.03], [6.45, 7.64, 24.07], [6.44, 9.14, 26.27], [4.3, 10.66, 26.12], [4.39, 6.51, 27.81], [6.46, 7.87, 28.6], [1.17, 10.04, 49.49], [0.65, 10.41, 48.2], [0.59, 11.98, 47.93], [7.76, 9.95, 47.93], [6.27, 0.34, 47.78], [1.4, 9.88, 46.9], [7.0, 8.96, 46.95], [5.55, 0.86, 46.64], [5.74, 9.85, 46.6], [7.79, 8.4, 45.87], [3.47, 9.95, 45.67], [4.89, 11.96, 45.66], [4.94, 10.42, 45.37], [7.83, 11.43, 45.03], [5.39, 10.11, 44.02], [8.24, 11.12, 43.67], [1.1, 11.58, 43.32], [8.28, 9.58, 43.36], [5.37, 1.02, 43.19], [7.4, 11.72, 42.48], [7.59, 8.55, 42.38], [6.15, 0.43, 42.13], [3.11, 11.72, 42.04], [6.82, 9.13, 41.32], [3.97, 9.58, 41.15], [5.4, 11.58, 41.19], [3.94, 11.12, 40.85], [1.09, 10.12, 40.51], [3.52, 11.44, 39.5], [0.67, 10.43, 39.15], [0.63, 11.97, 38.84], [7.81, 9.98, 38.81], [6.4, 0.24, 38.68], [1.5, 9.84, 37.97], [7.06, 8.95, 37.87], [5.62, 0.83, 37.62], [5.81, 9.84, 37.52], [7.84, 8.36, 36.81], [3.51, 9.98, 36.68], [4.93, 11.98, 36.64], [4.97, 10.43, 36.33], [7.82, 11.53, 35.94], [5.38, 10.14, 34.96], [8.26, 11.19, 34.59], [1.14, 11.6, 34.27], [8.27, 9.64, 34.36], [5.41, 0.97, 34.08], [7.48, 11.77, 33.35], [7.64, 8.54, 33.41], [6.21, 0.46, 32.99], [3.19, 11.69, 32.97], [6.95, 9.04, 32.24], [4.04, 9.57, 32.03], [5.48, 11.62, 32.01], [4.0, 11.12, 31.72], [3.53, 11.44, 30.39], [4.04, 1.92, 49.49], [3.52, 2.29, 48.2], [3.46, 3.86, 47.93], [2.02, 1.83, 47.93], [0.53, 4.4, 47.78], [4.27, 1.76, 46.9], [1.26, 0.84, 46.95], [8.42, 4.92, 46.64], [8.61, 1.73, 46.6], [2.05, 0.28, 45.87], [6.34, 1.84, 45.67], [7.76, 3.85, 45.66], [7.81, 2.3, 45.37], [2.09, 3.31, 45.03], [8.25, 1.99, 44.02], [2.5, 3.01, 43.67], [3.97, 3.46, 43.32], [2.54, 1.46, 43.36], [8.24, 5.08, 43.19], [1.66, 3.6, 42.48], [1.85, 0.43, 42.38], [0.41, 4.49, 42.13], [5.98, 3.6, 42.04], [1.08, 1.01, 41.32], [6.84, 1.46, 41.15], [8.27, 3.46, 41.19], [6.8, 3.01, 40.85], [3.96, 2.0, 40.51], [6.39, 3.32, 39.5], [3.54, 2.31, 39.15], [3.5, 3.86, 38.84], [2.08, 1.86, 38.81], [0.66, 4.3, 38.68], [4.37, 1.72, 37.97], [1.32, 0.83, 37.87], [8.49, 4.89, 37.62], [0.07, 1.72, 37.52], [2.1, 0.24, 36.81], [6.38, 1.86, 36.68], [7.8, 3.86, 36.64], [7.84, 2.31, 36.33], [2.11, 3.24, 36.05], [8.26, 2.02, 34.96], [2.55, 2.96, 34.69], [4.01, 3.47, 34.41], [2.62, 1.43, 34.32], [8.29, 5.02, 34.21], [1.73, 3.55, 33.5], [1.93, 0.42, 33.31], [0.49, 4.45, 33.16], [6.08, 3.57, 33.22], [1.18, 0.98, 32.21], [6.81, 1.54, 32.0], [8.34, 3.48, 32.17], [6.82, 3.14, 31.87], [6.3, 3.75, 30.68], [6.91, 5.98, 49.49], [6.39, 6.35, 48.2], [6.33, 7.92, 47.93], [4.89, 5.89, 47.93], [3.4, 8.46, 47.78], [7.14, 5.82, 46.9], [4.13, 4.9, 46.95], [2.68, 8.98, 46.64], [2.87, 5.79, 46.6], [4.92, 4.34, 45.87], [0.6, 5.9, 45.67], [2.02, 7.91, 45.66], [2.07, 6.36, 45.37], [4.96, 7.37, 45.03], [2.52, 6.05, 44.02], [5.37, 7.07, 43.67], [6.84, 7.52, 43.32], [5.41, 5.52, 43.36], [2.5, 9.14, 43.19], [4.53, 7.66, 42.48], [4.72, 4.49, 42.38], [3.28, 8.55, 42.13], [0.24, 7.66, 42.04], [3.95, 5.07, 41.32], [1.1, 5.52, 41.15], [2.53, 7.52, 41.19], [1.07, 7.06, 40.85], [6.83, 6.06, 40.51], [0.65, 7.38, 39.5], [6.41, 6.37, 39.15], [6.37, 7.92, 38.84], [4.94, 5.92, 38.81], [3.53, 8.36, 38.68], [7.24, 5.78, 37.97], [4.19, 4.89, 37.87], [2.75, 8.95, 37.62], [2.94, 5.78, 37.52], [4.97, 4.3, 36.81], [0.64, 5.92, 36.68], [2.06, 7.92, 36.64], [2.1, 6.37, 36.33], [4.88, 7.44, 35.98], [2.51, 6.06, 34.97], [5.34, 7.11, 34.64], [6.81, 7.58, 34.36], [5.42, 5.56, 34.39], [2.55, 9.14, 34.1], [4.54, 7.63, 33.39], [4.79, 4.45, 33.44], [3.32, 8.55, 33.02], [0.32, 7.63, 33.24], [4.05, 4.94, 32.3], [1.22, 5.51, 32.23], [2.5, 7.61, 32.04], [1.01, 7.05, 31.93], [0.28, 7.3, 30.71]], "largest_force_eV_per_A": 0.067}, "notes_on_the_results": {"warnings": ["r²SCAN all but closes InAs's gap, so its edges are less sure."]}, "run_times": ["structure search with the learned potential PET-MAD and D3 (256 atoms): 1,212 s on 16 vCPUs (AMD EPYC).", "r²SCAN+rVV10 potentials and edges of a bulk crystal in our DFT code, 2 runs (2 to 28 atoms): 4 to 7 s each on 16 vCPUs (AMD EPYC).", "HSE06 band edges of a bulk crystal in our DFT code (2 atoms): 6 s on 16 vCPUs (AMD EPYC).", "HSE06 band edges of a bulk crystal in our DFT code (28 atoms): 6 s on 60 vCPUs (AMD EPYC).", "r²SCAN+rVV10 relaxation of a slab in our DFT code, 3 runs (88 to 256 atoms): 118 to 994 s each on 16 vCPUs (AMD EPYC, Intel Xeon).", "r²SCAN+rVV10 single point of a slab in our DFT code, 3 runs (88 to 256 atoms): 57 to 688 s each on 16 vCPUs (AMD EPYC, Intel Xeon)."]}